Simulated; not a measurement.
{"material": "Fm-3m YSb(100) on I-4 BAsO₄(100)", "family": "metals on semiconductors and insulators", "design": {"substrate": "BAsO4", "film": "YSb", "fit": 1}, "method": "One abrupt interface between two stoichiometric slabs in vacuum, at 0 K, with the film strained to the substrate. Indices are on the axes of each space group's standard setting. Each crystal was relaxed beforehand in r²SCAN+rVV10 in VASP. The learned potential PET-MAD ranked its faces and endings, and with D3 chose the arrangement, and but for magnetic metals and some other magnets set the film's thinning and inner displacements and each slab's far face, which DFT holds as they are. r²SCAN+rVV10 in our DFT code (PAW, 480 eV, dipole correction) relaxed up to 6 Å on each side of the interface, and the same atoms of each slab alone, for up to three pairs of endings. The values are those of the pair with the highest work of separation less the cost of its two cuts, which is the potential's less what the bare slabs gain in DFT. Band edges are those of the unstrained bulk crystals in HSE06, plus any spin–orbit shift from r²SCAN in VASP, lined up by the atoms' potentials in each slab's middle, and followed to the interface along any field there.", "check_against_measurements": {"summary": "The barriers were compared with published measurements on 249 pairs, whatever face was measured and with a pair's two barriers related by its measured gap, and were 0.45 eV off for electrons and 0.53 for holes (root mean square), with the largest misses on wide gaps. Their differences between two substrates under one metal beat predicting none, though for electrons only narrowly without the gaps of over 5 eV, but those between two metals on one substrate didn't: they were 0.44 eV off against 0.38, though 70% of those measured at 0.2 eV or more had the right sign. The works were compared with those of 62 pairs, mostly from liquid drops on ceramics or glass and then raised by 28% (the median by which the solid metals' calculated surface energies exceed their liquids' measured surface tensions), and were 0.76 J/m² too high on average, most of all on nitrides, SiC and diamond, and their differences were worse than predicting none (1.04 against 0.54 J/m²). The dipole is unchecked. Where two metals' barriers were calculated to differ by 0.65 eV or more, the measured difference was typically a third of that, so a ranking of metals is the calculation's, and may not hold in real contacts. The 25 electron barriers that were calculated at 0.6 eV or less, with 1.5 eV or more for holes, were 0.5 eV too low on average. About a fifth of the library was added after this comparison: most of its magnets, ordered alloys and semimetals, every crystal of over 24 atoms, and those with Pr, Nd or a noble gas. Eleven electron barriers with those metals, seven of them Cr's, were then 0.77 eV off, or 0.43 without Cr on BN, which was 2.2 eV too low. Three more were stopped unfinished.", "properties": {"electron barrier": {"bar": "missed, with an error in a change of substrate of 0.63 eV, against a bar of 0.40 and 1.31 for predicting no change", "least_change_taken_as_resolved": "0.65 eV"}, "hole barrier": {"bar": "missed, with an error in a change of substrate of 0.80 eV, against a bar of 0.40 and 1.71 for predicting no change", "least_change_taken_as_resolved": "0.8 eV"}}, "failed": {"a barrier's change between two metals on one substrate": "an error of 0.44 eV, against a bar of 0.40 and 0.38 for predicting no change", "work of separation": "an error in a change of 1.04 J/m², against a bar of 0.45 and 0.54 for predicting no change"}}, "known_limit": "Against measurements of liquid metals on crystals with a gap, this method's works of separation did worse than predicting no change. They are those of ideal, clean faces, and can be many times the measured ones, above all on diamond, SiC and nitrides. Our DFT code often warns that a k-mesh, which is shifted off Γ, lacks the crystal's symmetry. For 107 bulk crystals with that warning, the HSE06 gaps were within 0.1 eV of VASP's. Its effect on the slabs is untested.", "warnings": ["Nothing tests how far the two crystals would react in time, or whether this interface could be grown. Other faces, endings or oxygen contents can give very different values."], "caution": "Some of these results are doubtful; see the notes after them.", "substrate": {"formula": "BAsO4", "space_group": "I-4", "lattice_lengths_A": [4.447, 4.447, 6.805], "face": "(100)", "cells_in_the_ending": 1, "outer_planes_before_relaxing": "O, O at 0.5 Å, BAs at 1.2 Å, O₂ at 2.1 Å (the cut goes through a plane of O₃, and leaves it partly filled, with O)", "on_the_relaxed_bare_face": "each element's outermost atom lies at a depth of 0.0 Å for O, 1.1 Å for As and 1.6 Å for B", "hse06_gap_eV": 6.74, "r2scan_rvv10_gap_without_spin_orbit_coupling_eV": 5.36, "spin_orbit_coupling_included": true, "bare_ionisation_energy_eV": 11.25, "bare_electron_affinity_eV": 4.51}, "film": {"formula": "YSb", "space_group": "Fm-3m", "lattice_lengths_A": [6.192, 6.192, 6.192], "face": "(100)", "cells_in_the_ending": 1, "outer_planes_before_relaxing": "YSb, YSb at 3.1 Å", "on_the_relaxed_bare_face": "each element's outermost atom lies at a depth of 0.0 Å for Sb and 0.2 Å for Y", "note": "The lattice lengths are the unstrained crystal's, and the bare levels the strained film's.", "bare_work_function_eV": 4.07}, "fit": "3 cells of YSb(100) on 2 of BAsO₄(100), with [011] along [010], in 60.5 Å² and 132 atoms; the film is strained by +3.6% and +1.6% in the plane and −0.5% along its normal", "values": {"electron_barrier_eV": 0.34, "hole_barrier_eV": 6.41, "work_of_separation_J_per_m2": 0.45, "shortest_distance_across_A": 2.4, "interface_dipole_eV": -0.77}, "standard_errors": {"electron_barrier_eV": 0.2, "hole_barrier_eV": 0.2, "interface_dipole_eV": 0.2}, "definitions": {"electron_barrier_eV": "The substrate's conduction edge less the Fermi level.", "hole_barrier_eV": "The Fermi level less the substrate's valence edge.", "work_of_separation_J_per_m2": "The energy to part the interface into two relaxed slabs, with the film still strained.", "shortest_distance_across_A": "The shortest distance between an atom of the substrate and one of the film.", "interface_dipole_eV": "How far joining raises the film's levels against the substrate's, from where a common vacuum level puts them.", "standard_errors": "Rough allowances for tied endings, a field in a slab, charge in r²SCAN's bands or a semimetal's gap on the k-mesh. They aren't statistical, and leave out the method's own error."}, "search": ["the learned potential PET-MAD, with D3's dispersion, relaxed 32 placings, and has a work of separation of 0.93 J/m² for this one", "BAsO₄ ends, before relaxing and in one cell of its face, in O, O at 0.5 Å, BAs at 1.2 Å, O₂ at 2.1 Å (the cut goes through a plane of O₃, and leaves it partly filled, with O)", "YSb ends, before relaxing and in one cell of its face, in YSb, YSb at 3.1 Å"], "other_endings": [], "bonding": "shortest distance across 2.40 Å (Y–O, the film's atom first); contacts within 1.17 times their covalent radii and 0.7 Å of both atoms' shortest: Y–O 3.3 per nm² at 2.40–2.42 Å", "structure": {"cell_A": [[4.447, 0.0, 0.0], [0.0, 13.609, 0.0], [0.0, 0.0, 46.08]], "symbols": "O O B As O O O O B As O O O O B As O O O O B As O O O O B As O O O O B As O O O O B As O O O O B As O O O O B As O O O O B As O O O O B As O O O O B As O O O O B As O O O O B As O O O O B As O O O O B As O O O O B As O O O O B As O O Y Sb Y Sb Y Sb Y Sb Y Sb Y Sb Y Sb Y Sb Y Sb Y Sb Y Sb Y Sb", "substrate_atoms": 108, "positions_from_the_learned_potential_A": [[2.96, 4.06, 6.93], [0.92, 5.93, 7.62], [0.14, 13.34, 8.56], [2.28, 4.95, 8.07], [3.29, 6.2, 8.81], [0.7, 0.79, 9.27], [1.55, 4.26, 9.47], [3.2, 2.6, 9.75], [2.21, 3.44, 10.45], [4.42, 1.73, 10.5], [1.21, 2.64, 11.18], [2.95, 4.21, 11.47], [3.71, 0.8, 11.72], [0.99, 6.01, 11.98], [0.0, 0.0, 12.71], [2.22, 5.1, 12.71], [3.46, 6.01, 13.44], [0.73, 0.8, 13.7], [1.49, 4.2, 13.94], [3.22, 2.6, 14.2], [2.22, 3.4, 14.93], [0.0, 1.7, 14.93], [1.23, 2.6, 15.67], [2.96, 4.2, 15.92], [3.71, 0.8, 16.16], [0.99, 6.01, 16.42], [0.0, 0.0, 17.16], [2.22, 5.1, 17.16], [3.46, 6.01, 17.89], [0.73, 0.8, 18.15], [1.49, 4.2, 18.39], [3.22, 2.6, 18.65], [2.22, 3.4, 19.38], [0.0, 1.7, 19.38], [1.23, 2.6, 20.11], [2.96, 4.2, 20.37], [3.71, 0.8, 20.61], [0.99, 6.01, 20.87], [4.44, 13.6, 21.56], [2.24, 5.12, 21.57], [3.46, 6.02, 22.34], [0.76, 0.81, 22.55], [1.5, 4.27, 22.85], [3.22, 2.67, 23.01], [2.23, 3.44, 23.77], [0.04, 1.8, 23.67], [1.25, 2.63, 24.51], [2.97, 4.17, 24.83], [3.78, 0.89, 24.96], [1.16, 6.09, 25.49], [4.44, 13.52, 25.62], [2.22, 4.88, 26.17], [3.54, 5.85, 26.67], [1.62, 3.94, 27.37], [2.96, 10.86, 6.93], [0.92, 12.74, 7.62], [0.14, 6.54, 8.56], [2.28, 11.75, 8.07], [3.29, 13.0, 8.81], [0.7, 7.59, 9.27], [1.55, 11.06, 9.47], [3.2, 9.41, 9.75], [2.21, 10.25, 10.45], [4.42, 8.53, 10.5], [1.21, 9.44, 11.18], [2.95, 11.01, 11.47], [3.71, 7.6, 11.72], [0.99, 12.81, 11.98], [0.0, 6.8, 12.71], [2.22, 11.91, 12.71], [3.46, 12.81, 13.44], [0.73, 7.6, 13.7], [1.49, 11.01, 13.94], [3.22, 9.41, 14.2], [2.22, 10.21, 14.93], [0.0, 8.51, 14.93], [1.23, 9.41, 15.67], [2.96, 11.01, 15.92], [3.71, 7.6, 16.16], [0.99, 12.81, 16.42], [0.0, 6.8, 17.16], [2.22, 11.91, 17.16], [3.46, 12.81, 17.89], [0.73, 7.6, 18.15], [1.49, 11.01, 18.39], [3.22, 9.41, 18.65], [2.22, 10.21, 19.38], [0.0, 8.51, 19.38], [1.23, 9.41, 20.11], [2.96, 11.01, 20.37], [3.71, 7.6, 20.61], [0.99, 12.81, 20.87], [4.44, 6.8, 21.57], [2.23, 11.91, 21.59], [3.46, 12.82, 22.34], [0.73, 7.62, 22.6], [1.5, 11.06, 22.9], [3.17, 9.42, 23.19], [2.17, 10.24, 23.89], [4.45, 8.52, 23.79], [1.16, 9.43, 24.61], [2.87, 10.99, 24.97], [3.77, 7.53, 25.06], [1.3, 13.22, 25.33], [4.32, 6.48, 25.72], [2.27, 12.03, 26.15], [3.73, 12.82, 26.57], [1.58, 11.55, 27.55], [3.86, 5.53, 38.93], [1.64, 7.79, 39.15], [1.65, 7.8, 36.02], [3.86, 5.53, 35.96], [3.87, 5.47, 32.91], [1.64, 7.8, 33.05], [1.65, 7.8, 30.09], [3.88, 5.6, 29.91], [3.86, 0.99, 38.93], [1.64, 3.26, 39.15], [1.65, 3.26, 36.02], [3.86, 0.99, 35.96], [3.86, 1.01, 32.79], [1.64, 3.25, 32.91], [1.66, 3.36, 29.63], [3.86, 1.02, 29.71], [3.86, 10.06, 38.93], [1.64, 12.33, 39.15], [1.65, 12.33, 36.02], [3.86, 10.06, 35.96], [3.87, 10.12, 32.88], [1.64, 12.36, 32.93], [1.62, 12.25, 29.73], [3.86, 9.98, 29.86]], "relaxed_positions_A": [[2.96, 4.06, 6.93], [0.92, 5.93, 7.62], [0.14, 13.34, 8.56], [2.28, 4.95, 8.07], [3.29, 6.2, 8.81], [0.7, 0.79, 9.27], [1.55, 4.26, 9.47], [3.2, 2.6, 9.75], [2.21, 3.44, 10.45], [4.42, 1.73, 10.5], [1.21, 2.64, 11.18], [2.95, 4.21, 11.47], [3.71, 0.8, 11.72], [0.99, 6.01, 11.98], [0.0, 0.0, 12.71], [2.22, 5.1, 12.71], [3.46, 6.01, 13.44], [0.73, 0.8, 13.7], [1.49, 4.2, 13.94], [3.22, 2.6, 14.2], [2.22, 3.4, 14.93], [0.0, 1.7, 14.93], [1.23, 2.6, 15.67], [2.96, 4.2, 15.92], [3.71, 0.8, 16.16], [0.99, 6.01, 16.42], [0.0, 0.0, 17.16], [2.22, 5.1, 17.16], [3.46, 6.01, 17.89], [0.73, 0.8, 18.15], [1.49, 4.2, 18.39], [3.22, 2.6, 18.65], [2.22, 3.4, 19.38], [0.0, 1.7, 19.38], [1.23, 2.6, 20.11], [2.96, 4.2, 20.37], [3.71, 0.8, 20.61], [0.99, 6.01, 20.87], [4.44, 13.6, 21.59], [2.23, 5.12, 21.59], [3.46, 6.01, 22.33], [0.75, 0.81, 22.56], [1.49, 4.25, 22.84], [3.24, 2.67, 23.03], [2.25, 3.45, 23.81], [0.04, 1.79, 23.73], [1.26, 2.62, 24.51], [2.95, 4.22, 24.82], [3.77, 0.88, 24.99], [1.2, 6.15, 25.53], [4.44, 13.5, 25.67], [2.22, 4.87, 26.23], [3.58, 5.83, 26.69], [1.63, 3.85, 27.35], [2.96, 10.86, 6.93], [0.92, 12.74, 7.62], [0.14, 6.54, 8.56], [2.28, 11.75, 8.07], [3.29, 13.0, 8.81], [0.7, 7.59, 9.27], [1.55, 11.06, 9.47], [3.2, 9.41, 9.75], [2.21, 10.25, 10.45], [4.42, 8.53, 10.5], [1.21, 9.44, 11.18], [2.95, 11.01, 11.47], [3.71, 7.6, 11.72], [0.99, 12.81, 11.98], [0.0, 6.8, 12.71], [2.22, 11.91, 12.71], [3.46, 12.81, 13.44], [0.73, 7.6, 13.7], [1.49, 11.01, 13.94], [3.22, 9.41, 14.2], [2.22, 10.21, 14.93], [0.0, 8.51, 14.93], [1.23, 9.41, 15.67], [2.96, 11.01, 15.92], [3.71, 7.6, 16.16], [0.99, 12.81, 16.42], [0.0, 6.8, 17.16], [2.22, 11.91, 17.16], [3.46, 12.81, 17.89], [0.73, 7.6, 18.15], [1.49, 11.01, 18.39], [3.22, 9.41, 18.65], [2.22, 10.21, 19.38], [0.0, 8.51, 19.38], [1.23, 9.41, 20.11], [2.96, 11.01, 20.37], [3.71, 7.6, 20.61], [0.99, 12.81, 20.87], [4.45, 6.81, 21.6], [2.22, 11.9, 21.61], [3.46, 12.81, 22.33], [0.73, 7.62, 22.6], [1.49, 11.03, 22.87], [3.19, 9.41, 23.18], [2.19, 10.24, 23.91], [4.45, 8.51, 23.83], [1.19, 9.42, 24.6], [2.87, 11.03, 24.91], [3.76, 7.53, 25.07], [1.3, 13.23, 25.37], [4.34, 6.48, 25.76], [2.25, 11.99, 26.19], [3.73, 12.78, 26.57], [1.56, 11.42, 27.54], [3.88, 5.51, 38.91], [1.66, 7.78, 39.13], [1.66, 7.78, 36.0], [3.88, 5.51, 35.93], [3.88, 5.48, 32.89], [1.66, 7.78, 32.99], [1.66, 7.77, 30.04], [3.89, 5.56, 29.85], [3.88, 0.98, 38.91], [1.66, 3.24, 39.13], [1.66, 3.25, 36.0], [3.88, 0.98, 35.93], [3.88, 0.98, 32.79], [1.66, 3.23, 32.86], [1.65, 3.28, 29.7], [3.87, 0.96, 29.64], [3.88, 10.05, 38.91], [1.66, 12.32, 39.13], [1.66, 12.32, 36.0], [3.88, 10.05, 35.93], [3.88, 10.07, 32.87], [1.65, 12.32, 32.89], [1.62, 12.22, 29.8], [3.87, 9.95, 29.79]], "largest_force_eV_per_A": 0.071}, "notes_on_the_results": {"warnings": ["BAsO₄'s bare levels, and so the dipole, are those of its partly filled plane, and may be far from a real surface's. So may the line-up, where the crystals hardly bond.", "The Fermi level has reached r²SCAN's own conduction band, whose carriers hold it back, so the barriers are less sure. The edges are read just behind the relaxed atoms.", "YSb has few states at its Fermi level, which its faces, strain or doping can therefore move, and it's calculated without spin–orbit coupling."]}, "run_times": ["structure search with the learned potential PET-MAD and D3 (132 atoms): 469 s on 16 vCPUs (AMD EPYC).", "r²SCAN+rVV10 potentials and edges of a bulk crystal in our DFT code (6 atoms): 5 s on 16 vCPUs (AMD EPYC).", "HSE06 band edges of a bulk crystal in our DFT code (6 atoms): 12 s on 16 vCPUs (Intel Xeon).", "r²SCAN+rVV10 relaxation of a slab in our DFT code, 3 runs (24 to 132 atoms): 19 to 220 s each on 16 vCPUs (AMD EPYC).", "r²SCAN+rVV10 single point of a slab in our DFT code (132 atoms): 304 s on 60 vCPUs (Intel Xeon).", "r²SCAN+rVV10 single point of a slab in our DFT code, 2 runs (24 to 108 atoms): 29 to 229 s each on 16 vCPUs (AMD EPYC)."]}